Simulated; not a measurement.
{"material": "CaCu4In", "structure_type": "space group F-43m", "space_group": "F-43m (216)", "method": "Plane-wave PAW DFT, on a perfect, fully ordered crystal. r²SCAN, PBEsol and RPBE each relaxed it at 0 K within its space group, and searched its primitive cell for a lower electronic or magnetic state. Each keeps its own lattice. The main method is r²SCAN, whose lattice and moments any further method takes, with no such search. Spin–orbit coupling is left out unless it's named. The values are thermal means at 295 K over the interpolated bands' Fermi surface, of both spins. ρλ is the resistivity times the mean free path if every state has the same path, and at equal specularity and reflection a lower one usually means that walls and grain boundaries cost less. Its mean is that of the mean conductivity. The ballistic conductance is per area of the named plane. Sheets are counted in the double-zone scheme where the space group sticks bands together. These values have no lab check of their own.", "conventional_cell_by_method": {"r²SCAN": {"a_A": 7.1863}, "PBEsol": {"a_A": 7.1372}, "RPBE": {"a_A": 7.3801}}, "primitive_cell_in_r²SCAN": {"vectors_A": [[0.0, 3.5931, 3.5931], [3.5931, 0.0, 3.5931], [3.5931, 3.5931, 0.0]], "fractional_sites": [["Ca", 0.0, 0.0, 0.0], ["Cu", 0.6243, 0.6243, 0.6243], ["Cu", 0.6243, 0.6243, 0.1272], ["Cu", 0.6243, 0.1272, 0.6243], ["Cu", 0.1272, 0.6243, 0.6243], ["In", 0.25, 0.25, 0.25]]}, "by_method": {"r²SCAN": {"rho_lambda_1e-16_ohm_m2": 11.8, "ballistic_conductance_1e15_S_m2": {"(001)": 0.602, "(110)": 0.654, "(111)": 0.647, "mean over all planes": 0.636}, "area_of_both_spins_per_A2": 25.9, "mean_speed_1e5_m_s": 6.29, "states_per_eV_and_atom": 0.468}, "PBEsol": {"rho_lambda_1e-16_ohm_m2": 11.6, "ballistic_conductance_1e15_S_m2": {"(001)": 0.613, "(110)": 0.665, "(111)": 0.656, "mean over all planes": 0.647}, "area_of_both_spins_per_A2": 26.4, "mean_speed_1e5_m_s": 6.03, "states_per_eV_and_atom": 0.479}, "RPBE": {"rho_lambda_1e-16_ohm_m2": 12.0, "ballistic_conductance_1e15_S_m2": {"(001)": 0.599, "(110)": 0.645, "(111)": 0.636, "mean over all planes": 0.627}, "area_of_both_spins_per_A2": 25.6, "mean_speed_1e5_m_s": 6.25, "states_per_eV_and_atom": 0.506}, "r²SCAN with spin–orbit coupling": {"rho_lambda_1e-16_ohm_m2": 11.8, "ballistic_conductance_1e15_S_m2": {"(001)": 0.599, "(110)": 0.651, "(111)": 0.644, "mean over all planes": 0.633}, "area_of_both_spins_per_A2": 25.8, "mean_speed_1e5_m_s": 6.26, "states_per_eV_and_atom": 0.472}, "LAK": {"rho_lambda_1e-16_ohm_m2": 11.9, "ballistic_conductance_1e15_S_m2": {"(001)": 0.592, "(110)": 0.646, "(111)": 0.639, "mean over all planes": 0.629}, "area_of_both_spins_per_A2": 25.6, "mean_speed_1e5_m_s": 6.16, "states_per_eV_and_atom": 0.472}, "TASK": {"rho_lambda_1e-16_ohm_m2": 11.9, "ballistic_conductance_1e15_S_m2": {"(001)": 0.596, "(110)": 0.649, "(111)": 0.644, "mean over all planes": 0.632}, "area_of_both_spins_per_A2": 25.8, "mean_speed_1e5_m_s": 6.68, "states_per_eV_and_atom": 0.443}, "HSE06": {"rho_lambda_1e-16_ohm_m2": 11.4, "ballistic_conductance_1e15_S_m2": {"(001)": 0.626, "(110)": 0.677, "(111)": 0.671, "mean over all planes": 0.658}, "area_of_both_spins_per_A2": 26.8, "mean_speed_1e5_m_s": 7.41, "states_per_eV_and_atom": 0.432}}, "mean_rho_lambda": {"range_across_methods_as_percent_of_their_mean": 4.8, "over_copper's_in_the_same_functional": {"r²SCAN": 1.79, "PBEsol": 1.78, "RPBE": 1.73, "r²SCAN with spin–orbit coupling": 1.8, "LAK": 1.81, "TASK": 1.81, "HSE06": 1.73}}, "sheets_in_r²SCAN_at_0_K_with_at_least_1_percent_of_the_area": [{"copies": 1, "form": "open", "percent_of_the_area": 100.0, "mean_speed_1e5_m_s": 6.19}], "percent_of_the_projected_states_within_0.1_eV_of_the_Fermi_level_in_r²SCAN": {"Ca s": 2, "Ca p": 1, "Ca d": 5, "Cu s": 14, "Cu p": 14, "Cu d": 21, "In s": 2, "In p": 41}, "run_times": ["r²SCAN relaxation of the crystal, with a search for lower electronic states, in the DFT code (6 atoms): 78 s on 32 vCPUs (Intel Xeon).", "PBEsol relaxation of the crystal, with a search for lower electronic states, in the DFT code (6 atoms): 114 s on 32 vCPUs (Intel Xeon).", "RPBE relaxation of the crystal, with a search for lower electronic states, in the DFT code (6 atoms): 30 s on 32 vCPUs (AMD EPYC).", "r²SCAN Fermi surface, in the DFT code (6 atoms): 23 s on 16 vCPUs (Intel Xeon).", "PBEsol Fermi surface, in the DFT code (6 atoms): 11 s on 16 vCPUs (Intel Xeon 6975P-C).", "RPBE Fermi surface, in the DFT code (6 atoms): 18 s on 16 vCPUs (Intel Xeon).", "r²SCAN with spin–orbit coupling Fermi surface, in the DFT code (6 atoms): 58 s on 16 vCPUs (Intel Xeon).", "LAK Fermi surface, in the DFT code (6 atoms): 12 s on 16 vCPUs (AMD EPYC).", "TASK Fermi surface, in the DFT code (6 atoms): 26 s on 16 vCPUs (Intel Xeon).", "HSE06 Fermi surface, in the DFT code (6 atoms): 47 s on 16 vCPUs (Intel Xeon 6975P-C)."]}